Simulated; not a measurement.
{"formula": "Cu2CrS4", "space_group": "I-42m", "property": "Seebeck coefficient against doping and temperature", "of": {"carriers": "holes"}, "method": {"name": "Boltzmann equation at a constant relaxation time, on r²SCAN's bands with spin–orbit coupling and without rVV10", "program": "The DFT code and BoltzTraP2 26.3.1", "known_error": "In our tests on 18 doped crystals with gaps under 1 eV in r²SCAN, it missed 76 measured coefficients by 24 μV/K in the median, and nine in ten by under 100."}, "notes": ["BoltzTraP2 interpolated the bands from 168 k-points that symmetry leaves distinct, and misses further points near the edges by about 1 meV.", "The undoped values hang on the gap, and the coefficient above all on the assumption that electrons and holes have the same relaxation time. At 300 K they hold only for a perfect crystal, since a real one's defects can outnumber so few carriers.", "Each mass is that of one parabolic band with as many holes and the same conductivity or Seebeck coefficient. Those are of the holes alone, and count the undoped crystal's own among them.", "While one sign of carrier conducts, the coefficient depends on how the relaxation time changes with energy, and not on its length. The second set of values has scattering in proportion to the density of states, which in doped crystals missed measurements by more, nearly always falling short, and sometimes had the wrong sign.", "The highest power factor is sought among the dopings of 10¹⁷ to 10²¹ per cm³ that give the coefficient the carriers' own sign, and leave the Fermi level within 0.5 eV of the gap.", "Doping only moves the Fermi level in the static crystal's bands, which is crude at 10²¹ per cm³. Phonon drag and polarons are left out, and whether the crystal can be so doped or so heated isn't calculated.", "The remaining notes are on the crystal's structure and ground state.", "r²SCAN+rVV10 puts Cu's and Ag's filled d levels too high, so such a compound's gap is typically 0.6 to 1.1 eV too narrow, and can close."], "caution": "Some of these results are doubtful; see the notes after them.", "structure": {"cell": {"a": 5.217, "c": 9.947}, "sites": [["Cu", "4c", 0, 0.5, 0], ["Cr", "2a", 0, 0, 0], ["S", "8i", 0.2299, 0.2299, 0.1286]], "relaxed_in": "r²SCAN+rVV10", "starting_structure": "a guess, made by putting other elements into another crystal's structure, and relaxing or resizing it with learned potentials"}, "values": {"net_doping_per_cm3": [1e+18, 1e+19, 1e+20, 1e+21], "seebeck_coefficient_microvolt_per_K": {"300 K": [591, 395, 198, 55], "600 K": [251, 356, 271, 104], "900 K": [190, 207, 267, 146]}, "seebeck_coefficient_with_scattering_by_density_of_states_microvolt_per_K": {"300 K": [577, 381, 183, 24], "600 K": [314, 359, 235, 55], "900 K": [251, 254, 241, 85]}, "seebeck_coefficient_by_axis_microvolt_per_K": {"a": {"300 K": [591, 394, 197, 51], "600 K": [290, 369, 267, 99], "900 K": [207, 222, 267, 140]}, "c": {"300 K": [675, 615, 412, 128], "600 K": [-241, 40, 421, 185], "900 K": [-3, 30, 266, 215]}}, "conductivity_over_relaxation_time_1e18_per_ohm_m_s": {"300 K": [0.03, 0.3, 3.0, 26], "600 K": [0.27, 0.42, 2.8, 25], "900 K": [1.7, 1.8, 3.2, 23]}, "conductivity_over_relaxation_time_by_axis_1e18_per_ohm_m_s": {"a": {"300 K": [0.045, 0.45, 4.5, 37], "600 K": [0.38, 0.6, 4.1, 35], "900 K": [2.4, 2.5, 4.5, 31]}, "c": {"300 K": [0.00042, 0.004, 0.051, 4.3], "600 K": [0.059, 0.052, 0.23, 4.9], "900 K": [0.41, 0.41, 0.55, 5.3]}}, "undoped_seebeck_coefficient_microvolt_per_K": {"300 K": 335, "600 K": 229, "900 K": 188}, "undoped_seebeck_coefficient_with_scattering_by_density_of_states_microvolt_per_K": {"300 K": 256, "600 K": 301, "900 K": 250}, "undoped_seebeck_coefficient_by_axis_microvolt_per_K": {"a": {"300 K": 458, "600 K": 271, "900 K": 206}, "c": {"300 K": -776, "600 K": -266, "900 K": -6}}, "undoped_conductivity_over_relaxation_time_1e18_per_ohm_m_s": {"300 K": 0.0021, "600 K": 0.26, "900 K": 1.7}, "undoped_conductivity_over_relaxation_time_by_axis_1e18_per_ohm_m_s": {"a": {"300 K": 0.0029, "600 K": 0.36, "900 K": 2.3}, "c": {"300 K": 0.00064, "600 K": 0.062, "900 K": 0.41}}, "undoped_carriers_of_each_sign_per_cm3": {"300 K": 4.9e+16, "600 K": 7e+18, "900 K": 5.2e+19}, "fermi_level_below_the_valence_band_top_eV": {"300 K": [-0.13, -0.07, 0.0, 0.16], "600 K": [-0.19, -0.16, -0.05, 0.14], "900 K": [-0.17, -0.16, -0.1, 0.11]}, "conductivity_mass_in_electron_masses": {"300 K": [0.93, 0.93, 0.94, 1.1], "600 K": [1.0, 1.0, 1.0, 1.1], "900 K": [1.1, 1.1, 1.1, 1.2]}, "seebeck_mass_in_electron_masses": {"300 K": [2.2, 2.2, 2.0, 1.9], "600 K": [1.9, 1.9, 1.9, 1.9], "900 K": [1.9, 1.9, 1.9, 2.0]}, "highest_power_factor_over_relaxation_time_1e10_W_per_m_K2_s": {"300 K": 12, "600 K": 29, "900 K": 48}, "doping_at_that_power_factor_per_cm3": {"300 K": 1e+20, "600 K": 5e+20, "900 K": 1e+21}, "seebeck_coefficient_at_that_power_factor_microvolt_per_K": {"300 K": 167, "600 K": 150, "900 K": 148}, "gap_of_these_bands_eV": 0.39}, "ground_state": {"method": "r²SCAN+rVV10", "program": "dft", "energy_above_hull_meV_per_atom": 146, "magnetic_order": "none"}, "notes_on_the_results": {"notes": ["The undoped crystal's own electrons and holes change the coefficient by 10 μV/K or more up to 10¹⁹ per cm³ at 600 K and up to 10²⁰ at 900 K, and the second set's often at heavier doping and lower temperature too. Those values hang on the gap, and on giving electrons and holes the same relaxation time. r²SCAN usually makes a gap too narrow. HSE06 gives these bands a gap of 1.15 eV.", "The bands have a gap of 0.39 eV, against a gap of 0.39 eV without spin–orbit coupling.", "Within 0.3 eV of their top, the valence bands have maxima at the zone-boundary point k = (0.5, 0.5, 0) (one valley) and at the zone-boundary point k = (0.5, 0.5, 0) (2 valleys, 0.10 eV lower). Here k is in the reciprocal axes of the conventional cell. Valleys with a barrier of under 15 meV between them count as one.", "The values without an axis are for grains of all orientations side by side. It can conduct under 5% as well along c as it does at best, so the coefficient there is of little use, and a few carriers of the other sign can set it."]}, "run_times": {"this_property": ["r²SCAN single point, 2 runs (7 atoms): 6 s (75 k-points) and 14 s (288 k-points) on 4 vCPUs (AMD EPYC).", "r²SCAN single point with band energies, 2 runs (7 atoms, 200 k-points): 13 s (bands at 8 k-points) and 20 s (bands at 90 k-points) on 4 vCPUs (AMD EPYC).", "r²SCAN+SOC single point with band energies, 3 runs (7 atoms, 128 k-points): from 11 s (bands at 53 k-points) to 16 s (bands at 38 k-points) on 16 vCPUs, summing to 39 s.", "BoltzTraP2, band interpolation and Boltzmann transport (7 atoms, 14 bands, 168 irreducible k-points): 10 s on 4 vCPUs (Intel Xeon).", "BoltzTraP2, band interpolation and search for valleys (7 atoms, 14 bands, 168 irreducible k-points): 3 s on 4 vCPUs (Intel Xeon).", "Together these used 15 vCPU-minutes."]}}